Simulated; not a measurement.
{"material": "P3₁21 Te(10-10) on R-3m RbDyS₂(10-14)", "family": "junctions of semiconductors and insulators", "design": {"substrate": "RbDyS2", "film": "Te", "fit": 1}, "method": "One abrupt interface between two stoichiometric slabs in vacuum, at 0 K, with the film strained to the substrate. Indices are on the axes of each space group's standard setting. Each crystal was relaxed beforehand in r²SCAN+rVV10 in VASP. The learned potential PET-MAD ranked its faces and endings, and with D3 chose the arrangement, and but for magnetic metals and some other magnets set the film's thinning and inner displacements and each slab's far face, which DFT holds as they are. r²SCAN+rVV10 in our DFT code (PAW, 480 eV, dipole correction) relaxed up to 6 Å on each side of the interface, and the same atoms of each slab alone, for up to three pairs of endings. The values are those of the pair with the highest work of separation less the cost of its two cuts, which is the potential's less what the bare slabs gain in DFT. Band edges are those of the unstrained bulk crystals in HSE06, plus any spin–orbit shift from r²SCAN in VASP, lined up by the atoms' potentials in each slab's middle, and followed to the interface along any field there.", "check_against_measurements": {"summary": "The valence offsets were compared with published measurements on 103 pairs, whatever face was measured, and the conduction offsets on 40, many of them derived from measured gaps. They were 0.91 and 0.93 eV off (root mean square). Half of the valence offsets were within 0.38 eV, but 19 missed by over 1 eV, and the worst by 3.9 eV. Sorted afterwards, those with a face that is said to be made neutral by a partly filled plane, or with a warning of a field, did no better than predicting no change, and those with a gap of over 6 eV were about 1.2 eV off. The work and the dipole are unchecked. About a fifth of the library was added after this comparison: most of its magnets, ordered alloys and semimetals, every crystal of over 24 atoms, and those with Pr, Nd or a noble gas.", "properties": {"valence offset": {"bar": "missed, with a mean error in a change of 0.92 eV, against a bar of 0.35 and 1.76 for predicting no change", "least_change_taken_as_resolved": "0.95 eV"}, "conduction offset": {"bar": "missed, with a mean error in a change of 0.70 eV, against a bar of 0.35 and 1.42 for predicting no change", "least_change_taken_as_resolved": "0.95 eV"}}}, "known_limit": "Where our DFT code holds a lanthanide's 4f shell in the core, it uses pslibrary's PAW files with an added f projector. That projector was set by agreement with VASP, so a repeat in VASP isn't wholly independent.", "warnings": ["The 4f electrons of Dy are held in the core, as for a trivalent atom, by pslibrary's PAW files with an added f projector that was set by agreement with VASP.", "Nothing tests how far the two crystals would react in time, or whether this interface could be grown. Other faces, endings or oxygen contents can give very different values."], "substrate": {"formula": "RbDyS2", "space_group": "R-3m", "lattice_lengths_A": [4.041, 4.041, 22.827], "face": "(10-14)", "cells_in_the_ending": 1, "outer_planes_before_relaxing": "RbDyS, S at 0.5 Å, RbDyS at 3.1 Å", "on_the_relaxed_bare_face": "each element's outermost atom lies at a depth of 0.0 Å for Rb, 0.1 Å for S and 0.5 Å for Dy", "hse06_gap_eV": 3.14, "r2scan_rvv10_gap_without_spin_orbit_coupling_eV": 2.6, "spin_orbit_coupling_included": true, "bare_ionisation_energy_eV": 5.17, "bare_electron_affinity_eV": 2.03}, "film": {"formula": "Te", "space_group": "P3_121", "lattice_lengths_A": [4.467, 4.467, 5.95], "face": "(10-10)", "cells_in_the_ending": 1, "outer_planes_before_relaxing": "Te, Te at 1.0 Å, Te at 2.1 Å", "note": "The lattice lengths are the unstrained crystal's, and the bare levels the strained film's.", "hse06_gap_eV": 0.41, "r2scan_rvv10_gap_without_spin_orbit_coupling_eV": 0.34, "spin_orbit_coupling_included": true, "bare_ionisation_energy_eV": 4.72, "bare_electron_affinity_eV": 4.31}, "fit": "4 cells of Te(10-10) on 3 of RbDyS₂(10-14), with [1-210] along [20-2-1], in 108.2 Å² and 156 atoms; the film is strained by +1.9% and −0.1% in the plane and −1.4% along its normal", "values": {"valence_offset_eV": 1.14, "conduction_offset_eV": -1.59, "work_of_separation_J_per_m2": 0.35, "shortest_distance_across_A": 2.83, "interface_dipole_eV": 0.69, "alignment": "straddling (type I), with the lower conduction edge in Te and the higher valence edge in Te"}, "standard_errors": {}, "definitions": {"valence_offset_eV": "The film's valence edge less the substrate's.", "conduction_offset_eV": "The film's conduction edge less the substrate's.", "work_of_separation_J_per_m2": "The energy to part the interface into two relaxed slabs, with the film still strained.", "shortest_distance_across_A": "The shortest distance between an atom of the substrate and one of the film.", "interface_dipole_eV": "How far joining raises the film's levels against the substrate's, from where a common vacuum level puts them."}, "search": ["the learned potential PET-MAD, with D3's dispersion, relaxed 32 placings, and has a work of separation of 0.40 J/m² for this one", "RbDyS₂ ends, before relaxing and in one cell of its face, in RbDyS, S at 0.5 Å, RbDyS at 3.1 Å", "Te ends, before relaxing and in one cell of its face, in Te, Te at 1.0 Å, Te at 2.1 Å", "Te is chiral, and the search may have laid it in either hand", "the potential has no spin, and was given Y in place of Dy"], "other_endings": [], "bonding": "shortest distance across 2.83 Å (Te–S, the film's atom first); contacts within 1.17 times their covalent radii and 0.7 Å of both atoms' shortest: Te–S 0.9 per nm² at 2.83 Å, Te–Dy 2.8 per nm² at 3.27–3.69 Å, Te–Rb 3.7 per nm² at 3.52–4.09 Å", "structure": {"cell_A": [[0.0, 8.926, 0.0], [-12.124, 0.0, 0.0], [0.0, 0.0, 56.0]], "symbols": "S Rb Dy S S Rb Dy S S Rb Dy S S Rb Dy S S Rb Dy S S Rb Dy S S Rb Dy S S Rb Dy S S Rb Dy S S Rb Dy S S Rb Dy S S Rb Dy S S Rb Dy S S Rb Dy S S Rb Dy S S Rb Dy S S Rb Dy S S Rb Dy S S Rb Dy S S Rb Dy S S Rb Dy S Te Te Te Te Te Te Te Te Te Te Te Te Te Te Te Te Te Te Te Te Te Te Te Te Te Te Te Te Te Te Te Te Te Te Te Te Te Te Te Te Te Te Te Te Te Te Te Te Te Te Te Te Te Te Te Te Te Te Te Te Te Te Te Te Te Te Te Te Te Te Te Te", "substrate_atoms": 84, "positions_from_the_learned_potential_A": [[-6.06, 0.53, 6.86], [-8.08, 6.78, 6.81], [-8.08, 2.26, 7.29], [-6.06, 4.17, 7.28], [-8.08, 2.36, 9.93], [-6.06, 8.65, 10.03], [-6.06, 4.27, 10.04], [-4.04, 6.1, 10.25], [-6.06, 4.21, 12.82], [-8.08, 1.61, 13.05], [-8.08, 6.07, 13.05], [-6.06, 7.93, 13.27], [-8.08, 6.04, 15.81], [-6.06, 3.44, 16.03], [-6.06, 7.9, 16.03], [-4.04, 0.84, 16.26], [-6.06, 7.87, 18.79], [-8.08, 5.27, 19.02], [-8.08, 0.8, 19.02], [-6.06, 2.67, 19.24], [-8.08, 0.75, 21.78], [-6.04, 7.11, 21.99], [-6.06, 2.61, 22.02], [-4.04, 4.48, 22.17], [-6.07, 2.66, 24.76], [-8.1, 8.92, 25.1], [-8.06, 4.53, 24.84], [-6.03, 6.35, 25.09], [-2.02, 0.53, 6.86], [-4.04, 6.78, 6.81], [-4.04, 2.26, 7.29], [-2.02, 4.17, 7.28], [-4.04, 2.36, 9.93], [-2.02, 8.65, 10.03], [-2.02, 4.27, 10.04], [-0.0, 6.1, 10.25], [-2.02, 4.21, 12.82], [-4.04, 1.61, 13.05], [-4.04, 6.07, 13.05], [-2.02, 7.93, 13.27], [-4.04, 6.04, 15.81], [-2.02, 3.44, 16.03], [-2.02, 7.9, 16.03], [-0.0, 0.84, 16.26], [-2.02, 7.87, 18.79], [-4.04, 5.27, 19.02], [-4.04, 0.8, 19.02], [-2.02, 2.67, 19.24], [-4.04, 0.76, 21.79], [-2.04, 7.12, 21.96], [-2.02, 2.6, 22.03], [-12.12, 4.5, 22.19], [-2.02, 2.67, 24.76], [-4.07, 0.09, 25.34], [-4.07, 4.53, 24.88], [-2.07, 6.36, 24.98], [-10.1, 0.53, 6.86], [-12.12, 6.78, 6.81], [-0.0, 2.26, 7.29], [-10.1, 4.17, 7.28], [-12.12, 2.36, 9.93], [-10.1, 8.65, 10.03], [-10.1, 4.27, 10.04], [-8.08, 6.1, 10.25], [-10.1, 4.21, 12.82], [-12.12, 1.61, 13.05], [-12.12, 6.07, 13.05], [-10.1, 7.93, 13.27], [-12.12, 6.04, 15.81], [-10.1, 3.44, 16.03], [-10.1, 7.9, 16.03], [-8.08, 0.84, 16.26], [-10.1, 7.87, 18.79], [-12.12, 5.27, 19.02], [-12.12, 0.8, 19.02], [-10.1, 2.67, 19.24], [-12.12, 0.75, 21.8], [-10.1, 7.11, 22.06], [-10.11, 2.61, 22.03], [-8.09, 4.5, 22.16], [-10.1, 2.65, 24.77], [-12.05, 0.04, 25.33], [-12.12, 4.52, 24.87], [-10.11, 6.28, 25.25], [-5.69, 3.59, 49.19], [-3.65, 1.93, 48.3], [-1.64, 3.66, 47.2], [-5.64, 1.43, 45.35], [-3.61, 4.16, 44.35], [-1.58, 1.44, 43.34], [-5.62, 3.67, 41.55], [-3.61, 1.93, 40.54], [-1.58, 3.67, 39.52], [-5.62, 1.44, 37.73], [-3.61, 4.16, 36.72], [-1.58, 1.44, 35.71], [-5.62, 3.67, 33.92], [-3.61, 1.93, 32.91], [-1.6, 3.68, 31.91], [-5.56, 1.48, 30.13], [-3.59, 4.29, 28.44], [-1.51, 1.48, 28.24], [-11.75, 3.59, 49.19], [-9.71, 1.93, 48.3], [-7.7, 3.66, 47.2], [-11.7, 1.43, 45.35], [-9.67, 4.16, 44.35], [-7.64, 1.44, 43.34], [-11.69, 3.67, 41.55], [-9.67, 1.93, 40.54], [-7.64, 3.67, 39.52], [-11.69, 1.44, 37.73], [-9.67, 4.16, 36.72], [-7.64, 1.44, 35.71], [-11.69, 3.67, 33.92], [-9.67, 1.93, 32.91], [-7.63, 3.66, 31.89], [-11.66, 1.44, 30.25], [-9.83, 4.15, 29.04], [-7.65, 1.52, 28.23], [-5.69, 8.06, 49.19], [-3.65, 6.39, 48.3], [-1.64, 8.13, 47.2], [-5.64, 5.9, 45.35], [-3.61, 8.62, 44.35], [-1.58, 5.9, 43.34], [-5.62, 8.13, 41.55], [-3.61, 6.39, 40.54], [-1.58, 8.13, 39.52], [-5.62, 5.9, 37.73], [-3.61, 8.62, 36.72], [-1.58, 5.9, 35.71], [-5.62, 8.13, 33.92], [-3.61, 6.39, 32.91], [-1.61, 8.12, 31.93], [-5.69, 5.86, 29.57], [-3.58, 8.68, 29.01], [-1.34, 5.9, 27.71], [-11.75, 8.06, 49.19], [-9.71, 6.39, 48.3], [-7.7, 8.13, 47.2], [-11.7, 5.9, 45.35], [-9.67, 8.62, 44.35], [-7.64, 5.9, 43.34], [-11.69, 8.13, 41.55], [-9.67, 6.39, 40.54], [-7.64, 8.13, 39.52], [-11.69, 5.9, 37.73], [-9.67, 8.62, 36.72], [-7.64, 5.9, 35.71], [-11.69, 8.13, 33.92], [-9.67, 6.39, 32.91], [-7.64, 8.08, 31.91], [-11.76, 5.91, 30.04], [-9.71, 8.7, 29.02], [-7.92, 5.81, 27.8]], "relaxed_positions_A": [[-6.06, 0.53, 6.86], [-8.08, 6.78, 6.81], [-8.08, 2.26, 7.29], [-6.06, 4.17, 7.28], [-8.08, 2.36, 9.93], [-6.06, 8.65, 10.03], [-6.06, 4.27, 10.04], [-4.04, 6.1, 10.25], [-6.06, 4.21, 12.82], [-8.08, 1.61, 13.05], [-8.08, 6.07, 13.05], [-6.06, 7.93, 13.27], [-8.08, 6.04, 15.81], [-6.06, 3.44, 16.03], [-6.06, 7.9, 16.03], [-4.04, 0.84, 16.26], [-6.06, 7.87, 18.79], [-8.08, 5.27, 19.02], [-8.08, 0.8, 19.02], [-6.06, 2.67, 19.24], [-8.08, 0.75, 21.78], [-6.04, 7.11, 21.98], [-6.06, 2.59, 22.0], [-4.04, 4.47, 22.17], [-6.06, 2.64, 24.75], [-8.09, 8.91, 25.07], [-8.05, 4.51, 24.81], [-6.03, 6.32, 25.09], [-2.02, 0.53, 6.86], [-4.04, 6.78, 6.81], [-4.04, 2.26, 7.29], [-2.02, 4.17, 7.28], [-4.04, 2.36, 9.93], [-2.02, 8.65, 10.03], [-2.02, 4.27, 10.04], [-0.0, 6.1, 10.25], [-2.02, 4.21, 12.82], [-4.04, 1.61, 13.05], [-4.04, 6.07, 13.05], [-2.02, 7.93, 13.27], [-4.04, 6.04, 15.81], [-2.02, 3.44, 16.03], [-2.02, 7.9, 16.03], [0.0, 0.84, 16.26], [-2.02, 7.87, 18.79], [-4.04, 5.27, 19.02], [-4.04, 0.8, 19.02], [-2.02, 2.67, 19.24], [-4.04, 0.76, 21.79], [-2.03, 7.12, 21.94], [-2.02, 2.59, 22.02], [-12.12, 4.49, 22.18], [-2.02, 2.67, 24.77], [-4.08, 0.08, 25.31], [-4.08, 4.51, 24.83], [-2.05, 6.35, 24.98], [-10.1, 0.53, 6.86], [-12.12, 6.78, 6.81], [-0.0, 2.26, 7.29], [-10.1, 4.17, 7.28], [-12.12, 2.36, 9.93], [-10.1, 8.65, 10.03], [-10.1, 4.27, 10.04], [-8.08, 6.1, 10.25], [-10.1, 4.21, 12.82], [-12.12, 1.61, 13.05], [-12.12, 6.07, 13.05], [-10.1, 7.93, 13.27], [-12.12, 6.04, 15.81], [-10.1, 3.44, 16.03], [-10.1, 7.9, 16.03], [-8.08, 0.84, 16.26], [-10.1, 7.87, 18.79], [-12.12, 5.27, 19.02], [-12.12, 0.8, 19.02], [-10.1, 2.67, 19.24], [-12.12, 0.75, 21.79], [-10.11, 7.11, 22.05], [-10.1, 2.59, 22.01], [-8.08, 4.49, 22.15], [-10.09, 2.64, 24.75], [-12.05, 0.05, 25.29], [-12.1, 4.5, 24.84], [-10.1, 6.26, 25.27], [-5.67, 3.62, 49.13], [-3.63, 1.96, 48.24], [-1.62, 3.69, 47.14], [-5.62, 1.46, 45.29], [-3.59, 4.18, 44.3], [-1.56, 1.47, 43.28], [-5.6, 3.69, 41.49], [-3.59, 1.95, 40.48], [-1.56, 3.7, 39.47], [-5.6, 1.46, 37.68], [-3.59, 4.18, 36.67], [-1.56, 1.47, 35.65], [-5.6, 3.69, 33.86], [-3.59, 1.95, 32.85], [-1.56, 3.71, 31.85], [-5.6, 1.51, 30.09], [-3.62, 4.25, 28.48], [-1.56, 1.48, 28.21], [-11.73, 3.62, 49.13], [-9.69, 1.96, 48.24], [-7.68, 3.69, 47.14], [-11.68, 1.46, 45.29], [-9.65, 4.18, 44.3], [-7.62, 1.47, 43.28], [-11.66, 3.69, 41.49], [-9.65, 1.95, 40.48], [-7.62, 3.7, 39.47], [-11.66, 1.46, 37.68], [-9.65, 4.18, 36.67], [-7.62, 1.47, 35.65], [-11.66, 3.69, 33.86], [-9.65, 1.95, 32.85], [-7.63, 3.71, 31.83], [-11.68, 1.46, 30.2], [-9.83, 4.19, 29.08], [-7.69, 1.52, 28.21], [-5.67, 8.08, 49.13], [-3.63, 6.42, 48.24], [-1.62, 8.15, 47.14], [-5.62, 5.92, 45.29], [-3.59, 8.65, 44.3], [-1.56, 5.93, 43.28], [-5.6, 8.16, 41.49], [-3.59, 6.42, 40.48], [-1.56, 8.16, 39.47], [-5.6, 5.93, 37.68], [-3.59, 8.65, 36.67], [-1.56, 5.93, 35.65], [-5.6, 8.16, 33.86], [-3.59, 6.42, 32.85], [-1.59, 8.17, 31.87], [-5.68, 5.89, 29.57], [-3.63, 8.67, 29.01], [-1.41, 5.89, 27.7], [-11.73, 8.08, 49.13], [-9.69, 6.42, 48.24], [-7.68, 8.15, 47.14], [-11.68, 5.92, 45.29], [-9.65, 8.65, 44.3], [-7.62, 5.93, 43.28], [-11.66, 8.16, 41.49], [-9.65, 6.42, 40.48], [-7.62, 8.16, 39.47], [-11.66, 5.93, 37.68], [-9.65, 8.65, 36.67], [-7.62, 5.93, 35.65], [-11.66, 8.16, 33.86], [-9.65, 6.42, 32.85], [-7.62, 8.12, 31.85], [-11.77, 5.97, 30.04], [-9.73, 8.67, 29.03], [-7.91, 5.83, 27.8]], "largest_force_eV_per_A": 0.057}, "run_times": ["structure search with the learned potential PET-MAD and D3 (156 atoms): 169 s on 16 vCPUs (AMD EPYC).", "r²SCAN+rVV10 potentials and edges of a bulk crystal in our DFT code, 2 runs (3 to 4 atoms): 4 s each on 16 vCPUs (AMD EPYC).", "HSE06 band edges of a bulk crystal in our DFT code (4 atoms): 16 s on 16 vCPUs (AMD EPYC).", "HSE06 band edges of a bulk crystal in our DFT code (3 atoms): 7 s on 16 vCPUs (AMD EPYC).", "r²SCAN+rVV10 relaxation of a slab in our DFT code, 3 runs (72 to 156 atoms): 91 to 1,815 s each on 16 vCPUs (Intel Xeon).", "r²SCAN+rVV10 single point of a slab in our DFT code, 3 runs (72 to 156 atoms): 134 to 507 s each on 16 vCPUs (Intel Xeon)."]}